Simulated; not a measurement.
{"step": "SiHF* → SiF* + H*", "face": "ZrSi₂(021)", "method": "r²SCAN+rVV10 single points in two plane-wave PAW programs, our DFT code and VASP 6.6.1 (at 600 eV, mostly on its GW or hard potentials, with real-space projectors and from a rough start in RPBE), on a saddle and the minima on its two sides, as rev-vdW-DF2 made them from a learned potential's path. They share the slab of 54 atoms, the k-mesh and the smearing. Both values are without spin, so that they can be compared. rev-vdW-DF2 found no moment at the saddle, though r²SCAN may have a lower, magnetic state. The minima needn't be the lowest states of the reactants and products, and a star marks what is adsorbed. This tests the programs, and says nothing of the functional's own error.", "bonded": {"before": "Si to 3 Si and 2 Zr; H to 2 Zr", "top": "Si to 3 Si and 2 Zr; H to 2 Zr", "after": "Si to 3 Si and 2 Zr; H to 1 Si and 2 Zr"}, "top_above_the_minimum_before_it_eV": {"our DFT code": 0.004, "VASP": 0.005, "difference": "0.001 eV, of values near zero"}, "top_above_the_minimum_after_it_eV": {"our DFT code": 0.041, "VASP": 0.043, "difference": "0.002 eV, of values near zero"}, "run_times": ["r²SCAN+rVV10 single point on a slab in our DFT code, with a search for lower electronic states, 3 runs (57 atoms): 61 to 129 s each on 16 vCPUs (AMD EPYC, Intel Xeon)."]}